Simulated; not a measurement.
{"material": "amorphous Si₇₇Y₁₈La₅ oxide", "family": "silicate, aluminate and oxynitride glasses", "design": {"Al": 0, "Mg": 0, "Sr": 0, "La": 5, "Y": 18, "Sc": 0, "Ta": 0, "Ti": 0, "nitrogen": 0}, "nominal_atomic_percent": {"Si": 26.69, "Y": 6.24, "La": 1.73, "O": 65.34}, "method": "One small cell of this glass, which a learned potential quenched from the melt. r²SCAN in the DFT code relaxed the atoms without spin, in a cell whose volume the potential had set, and HSE06 was run on the result. A gap lies between a cell's highest filled and lowest empty levels at Γ, so tail and defect states count. The formation energy is from the elements' crystals and O₂ and N₂ molecules, with no correction. The quench is many orders of magnitude faster than any real melt's, and the glass has no hydrogen or pores, so a deposited film may be denser or lighter. This composition may crystallise or unmix when it is really melted.", "check_against_measurements": "None of these values has been checked against measurements.", "atoms_in_the_cell": {"La": 1, "O": 51, "Si": 21, "Y": 5}, "shows_crystalline_order": false, "formation_energy_ev_per_atom": -3.093, "r2scan_gap_ev": 5.066, "hse06_gap_ev": 6.164, "relaxation": {"converged": true, "steps": 19, "energy_change_ev": -0.306, "largest_force_left_ev_per_angstrom": 0.031}, "structure_from_the_learned_potential": {"cubic_cell_side_angstrom": 10.46, "positions_angstrom": {"La": [[5.219, 6.198, 7.31]], "O": [[5.2, 2.717, 2.056], [10.015, 4.9, 8.318], [2.563, 7.149, 3.288], [5.553, 9.034, 0.159], [5.329, 6.572, 9.475], [1.943, 3.882, 8.553], [1.254, 1.863, 4.891], [3.531, 3.239, 4.544], [2.706, 1.803, 2.52], [5.802, 0.051, 3.73], [7.162, 7.291, 7.033], [9.542, 1.467, 9.96], [9.492, 8.293, 6.207], [6.664, 0.796, 9.962], [5.862, 6.117, 3.596], [9.95, 3.853, 3.816], [7.365, 4.685, 8.097], [8.04, 7.645, 3.202], [4.07, 8.646, 5.064], [8.64, 4.595, 5.841], [9.609, 0.617, 5.86], [9.187, 8.584, 0.966], [4.301, 0.894, 0.519], [0.342, 7.717, 9.499], [8.664, 8.934, 8.706], [3.538, 6.186, 5.672], [10.268, 8.754, 3.59], [10.255, 6.354, 4.592], [1.505, 0.341, 7.104], [1.995, 5.767, 10.33], [6.007, 4.275, 6.009], [7.405, 2.661, 3.749], [8.895, 2.56, 1.775], [7.539, 2.285, 6.802], [3.184, 3.37, 0.397], [8.29, 10.302, 2.815], [7.947, 4.992, 2.561], [8.532, 3.93, 10.206], [1.578, 8.079, 5.503], [3.441, 0.567, 4.746], [2.76, 7.782, 8.598], [4.285, 7.085, 1.382], [3.655, 9.398, 2.603], [2.097, 8.213, 0.792], [4.514, 10.336, 8.473], [6.776, 6.883, 1.17], [7.404, 9.918, 6.764], [0.059, 2.472, 7.305], [8.526, 6.543, 9.712], [0.593, 3.551, 0.413], [0.849, 4.579, 6.1]], "Si": [[9.285, 7.961, 9.917], [2.947, 7.377, 4.837], [3.122, 7.98, 2.0], [5.206, 0.014, 9.897], [8.567, 3.576, 3.03], [0.645, 3.955, 7.577], [4.337, 9.908, 3.983], [3.801, 2.216, 1.369], [7.113, 6.427, 2.667], [1.942, 4.158, 10.174], [2.703, 1.939, 4.176], [0.545, 1.276, 6.244], [10.061, 4.853, 5.096], [0.007, 7.903, 4.974], [1.872, 7.342, 9.868], [8.96, 8.84, 2.586], [9.604, 2.833, 0.301], [8.145, 8.519, 7.117], [8.607, 5.075, 9.09], [5.491, 7.396, 0.353], [7.418, 3.883, 6.651]], "Y": [[6.83, 1.148, 1.794], [7.694, 0.698, 4.985], [8.283, 0.868, 8.359], [5.333, 4.086, 3.942], [3.022, 9.453, 7.228]]}}, "structure_relaxed_by_dft": {"cubic_cell_side_angstrom": 10.46, "positions_angstrom": {"La": [[5.242, 5.953, 7.398]], "O": [[5.184, 2.689, 1.993], [10.01, 4.789, 8.275], [2.899, 7.134, 3.625], [5.659, 9.051, 0.242], [5.217, 6.685, 9.446], [1.997, 3.981, 8.463], [1.327, 1.904, 4.785], [3.306, 3.673, 4.216], [2.608, 1.966, 2.32], [5.871, 10.446, 3.647], [7.038, 7.232, 7.038], [9.612, 1.453, 9.88], [9.324, 8.195, 6.081], [6.729, 0.793, 10.012], [5.814, 6.017, 3.624], [9.979, 3.824, 3.773], [7.388, 4.506, 8.057], [7.941, 7.591, 3.162], [3.905, 9.109, 5.168], [8.654, 4.537, 5.791], [9.781, 0.522, 5.76], [9.004, 8.498, 0.892], [4.32, 0.852, 0.496], [0.276, 7.527, 9.656], [8.658, 8.823, 8.647], [3.439, 7.05, 6.43], [10.194, 8.681, 3.48], [10.217, 6.325, 4.505], [1.74, 0.323, 6.954], [2.058, 5.733, 10.403], [6.025, 4.083, 5.961], [7.464, 2.563, 3.697], [8.999, 2.513, 1.747], [7.689, 2.171, 6.743], [3.294, 3.351, 0.185], [8.3, 10.244, 2.762], [7.894, 4.907, 2.573], [8.574, 3.885, 10.228], [1.397, 8.235, 5.454], [3.759, 1.116, 4.465], [2.726, 8.143, 9.287], [4.181, 7.223, 1.382], [3.541, 9.491, 2.674], [1.75, 7.963, 1.325], [4.719, 10.303, 8.459], [6.655, 6.73, 1.15], [7.404, 9.871, 6.74], [0.219, 2.418, 7.211], [8.414, 6.445, 9.607], [0.669, 3.496, 0.314], [0.868, 4.616, 6.049]], "Si": [[9.195, 7.836, 9.881], [2.921, 7.755, 5.1], [3.079, 7.987, 2.241], [5.284, 10.447, 9.919], [8.604, 3.514, 2.984], [0.689, 3.927, 7.504], [4.315, 10.158, 3.953], [3.806, 2.226, 1.244], [7.039, 6.337, 2.663], [1.996, 4.157, 10.1], [2.674, 2.232, 3.96], [0.709, 1.222, 6.146], [10.071, 4.832, 5.048], [10.368, 7.888, 4.89], [1.769, 7.342, 10.26], [8.876, 8.758, 2.512], [9.675, 2.786, 0.263], [8.054, 8.428, 7.074], [8.605, 4.96, 9.045], [5.418, 7.422, 0.367], [7.468, 3.755, 6.58]], "Y": [[6.802, 1.084, 1.823], [7.839, 0.599, 4.956], [8.274, 0.775, 8.38], [5.361, 3.961, 3.865], [3.082, 9.308, 7.563]]}}, "run_times": ["a learned potential's quench at 7 K/ps in LAMMPS, 4 melts to a run, 4 runs (401 atoms): 3,511 to 3,870 s each on 4 vCPUs (AMD EPYC).", "a learned potential's quench of 6 small cells in LAMMPS (81 atoms): 211 s on 4 vCPUs (AMD EPYC).", "r²SCAN relaxation, 6 runs (78 to 83 atoms): 46 to 171 s each on 16 vCPUs (Intel Xeon).", "r²SCAN single point, 6 runs (78 to 83 atoms): 8 to 23 s each on 16 vCPUs (Intel Xeon).", "HSE06 single point, 6 runs (78 to 83 atoms): 23 to 37 s each on 16 vCPUs (Intel Xeon)."]}